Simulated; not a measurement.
{"material": "Ia-3 Gd₂O₃(110) on Pm-3m K₃AuO(110)", "family": "junctions of semiconductors and insulators", "design": {"substrate": "K3AuO", "film": "Gd2O3", "fit": 1}, "method": "One abrupt interface between two stoichiometric slabs in vacuum, at 0 K, with the film strained to the substrate. Indices are on the axes of each space group's standard setting. Each crystal was relaxed beforehand in r²SCAN+rVV10 in VASP. The learned potential PET-MAD ranked its faces and endings, and with D3 chose the arrangement, and but for magnetic metals and some other magnets set the film's thinning and inner displacements and each slab's far face, which DFT holds as they are. r²SCAN+rVV10 in our DFT code (PAW, 480 eV, dipole correction) relaxed up to 6 Å on each side of the interface, and the same atoms of each slab alone, for up to three pairs of endings. The values are those of the pair with the highest work of separation less the cost of its two cuts, which is the potential's less what the bare slabs gain in DFT. Band edges are those of the unstrained bulk crystals in HSE06, plus any spin–orbit shift from r²SCAN in VASP, lined up by the atoms' potentials in each slab's middle, and followed to the interface along any field there.", "check_against_measurements": {"summary": "The valence offsets were compared with published measurements on 103 pairs, whatever face was measured, and the conduction offsets on 40, many of them derived from measured gaps. They were 0.91 and 0.93 eV off (root mean square). Half of the valence offsets were within 0.38 eV, but 19 missed by over 1 eV, and the worst by 3.9 eV. Sorted afterwards, those with a face that is said to be made neutral by a partly filled plane, or with a warning of a field, did no better than predicting no change, and those with a gap of over 6 eV were about 1.2 eV off. The work and the dipole are unchecked. About a fifth of the library was added after this comparison: most of its magnets, ordered alloys and semimetals, every crystal of over 24 atoms, and those with Pr, Nd or a noble gas.", "properties": {"valence offset": {"bar": "missed, with a mean error in a change of 0.92 eV, against a bar of 0.35 and 1.76 for predicting no change", "least_change_taken_as_resolved": "0.95 eV"}, "conduction offset": {"bar": "missed, with a mean error in a change of 0.70 eV, against a bar of 0.35 and 1.42 for predicting no change", "least_change_taken_as_resolved": "0.95 eV"}}}, "known_limit": "Where our DFT code holds a lanthanide's 4f shell in the core, it uses pslibrary's PAW files with an added f projector. That projector was set by agreement with VASP, so a repeat in VASP isn't wholly independent.", "warnings": ["The 4f electrons of Gd are held in the core, as for a trivalent atom, by pslibrary's PAW files with an added f projector that was set by agreement with VASP.", "Only those faces of Gd₂O₃ that have small cells were tried, so it may have one of lower energy.", "Nothing tests how far the two crystals would react in time, or whether this interface could be grown. Other faces, endings or oxygen contents can give very different values."], "caution": "Some of these results are doubtful; see the notes after them.", "substrate": {"formula": "K3AuO", "space_group": "Pm-3m", "lattice_lengths_A": [5.185, 5.185, 5.185], "face": "(110)", "cells_in_the_ending": 1, "outer_planes_before_relaxing": "K, KAuO at 1.8 Å (the cut goes through a plane of K₂, and leaves it partly filled, with K)", "on_the_relaxed_bare_face": "each element's outermost atom lies at a depth of 0.0 Å for K, 1.4 Å for O and 1.6 Å for Au", "hse06_gap_eV": 1.41, "r2scan_rvv10_gap_without_spin_orbit_coupling_eV": 0.65, "spin_orbit_coupling_included": true, "bare_ionisation_energy_eV": 2.36, "bare_electron_affinity_eV": 0.96}, "film": {"formula": "Gd2O3", "space_group": "Ia-3", "lattice_lengths_A": [10.717, 10.717, 10.717], "face": "(110)", "cells_in_the_ending": 1, "outer_planes_before_relaxing": "Gd₃O₃, GdO₃ at 0.4 Å, GdO₃ at 1.9 Å, Gd₃O₂ at 2.2 Å", "on_the_relaxed_bare_face": "each element's outermost atom lies at a depth of 0.0 Å for Gd and 0.0 Å for O", "note": "The lattice lengths are the unstrained crystal's, and the bare levels the strained film's.", "hse06_gap_eV": 5.39, "r2scan_rvv10_gap_without_spin_orbit_coupling_eV": 4.34, "spin_orbit_coupling_included": true, "bare_ionisation_energy_eV": 5.63, "bare_electron_affinity_eV": 0.24}, "fit": "1 cell of Gd₂O₃(110) on 2 of K₃AuO(110), with [1-11] along [1-11], in 76.1 Å² and 160 atoms; the film is strained by −3.2% and −3.2% in the plane and +2.8% along its normal", "values": {"valence_offset_eV": -0.9, "conduction_offset_eV": 3.08, "work_of_separation_J_per_m2": 1.11, "shortest_distance_across_A": 2.22, "interface_dipole_eV": 2.37, "alignment": "straddling (type I), with the lower conduction edge in K₃AuO and the higher valence edge in K₃AuO"}, "standard_errors": {}, "definitions": {"valence_offset_eV": "The film's valence edge less the substrate's.", "conduction_offset_eV": "The film's conduction edge less the substrate's.", "work_of_separation_J_per_m2": "The energy to part the interface into two relaxed slabs, with the film still strained.", "shortest_distance_across_A": "The shortest distance between an atom of the substrate and one of the film.", "interface_dipole_eV": "How far joining raises the film's levels against the substrate's, from where a common vacuum level puts them."}, "search": ["the learned potential PET-MAD, with D3's dispersion, relaxed 32 placings of 2 pairs of endings, and has a work of separation of 1.17 J/m² for this one", "K₃AuO ends, before relaxing and in one cell of its face, in K, KAuO at 1.8 Å (the cut goes through a plane of K₂, and leaves it partly filled, with K)", "Gd₂O₃ ends, before relaxing and in one cell of its face, in Gd₃O₃, GdO₃ at 0.4 Å, GdO₃ at 1.9 Å, Gd₃O₂ at 2.2 Å", "the potential has no spin, and was given Y in place of Gd"], "other_endings": ["in the same DFT with Gd₂O₃ ending in GdO₃, Gd₃O₂ at 0.4 Å, O at 0.6 Å, Gd₃O₃ at 2.1 Å, which ranks 0.04 J/m² behind: valence offset −0.55 eV, conduction offset +3.43 eV, dipole +2.95 eV and work of separation 1.06 J/m², with a bare ionisation energy of 5.87 eV for Gd₂O₃ and Gd–O nearest across (its joined cell's furthest atom, of Au, moved 3.69 Å; less sure, for a rearranged joined cell and the start of a reaction or of mixing)"], "bonding": "shortest distance across 2.22 Å (Gd–O, the film's atom first); contacts within 1.17 times their covalent radii and 0.7 Å of both atoms' shortest: Gd–O 2.6 per nm² at 2.22–2.34 Å, O–K 9.2 per nm² at 2.47–2.90 Å, Gd–K 1.3 per nm² at 3.10 Å, Gd–Au 2.6 per nm² at 3.16–3.33 Å", "structure": {"cell_A": [[5.185, 7.333, 0.0], [-5.185, 7.333, 0.0], [0.0, 0.0, 53.76]], "symbols": "K K Au O K K K Au O K K K Au O K K K Au O K K K Au O K K K Au O K K K Au O K K K Au O K K K Au O K K K Au O K K K Au O K K K Au O K O Gd O O Gd Gd O O Gd O Gd O O O Gd Gd O O O Gd O Gd O O Gd Gd O O Gd O Gd O O O Gd Gd O O O Gd O Gd O O Gd Gd O O Gd O Gd O O O Gd Gd O O O Gd O Gd O O Gd Gd O O Gd O Gd O O O Gd Gd O O O Gd O Gd O O Gd Gd O O Gd O Gd O O O Gd Gd O O O Gd", "substrate_atoms": 60, "positions_from_the_learned_potential_A": [[-2.6, 9.4, 6.95], [0.0, 14.29, 8.31], [-0.0, 3.42, 8.59], [-2.6, 7.41, 8.34], [2.59, 5.34, 10.0], [-2.59, 8.98, 10.39], [0.0, 3.67, 12.02], [0.0, 0.0, 12.02], [-2.59, 11.0, 12.02], [-2.59, 9.17, 13.85], [2.59, 5.5, 13.85], [0.0, 0.0, 15.68], [0.0, 3.67, 15.68], [-2.59, 7.33, 15.68], [2.59, 5.5, 17.52], [-2.59, 9.17, 17.52], [0.0, 3.67, 19.35], [0.0, 0.0, 19.35], [2.59, 3.67, 19.35], [-2.59, 9.17, 21.18], [2.59, 5.5, 21.18], [5.17, 7.33, 23.08], [-0.1, 3.62, 22.99], [-2.59, 7.34, 23.05], [2.2, 5.29, 24.75], [-2.47, 9.39, 24.55], [-0.84, 2.83, 27.43], [-4.15, 7.9, 26.44], [2.39, 3.96, 27.0], [-0.9, 13.11, 27.25], [2.59, 9.4, 6.95], [0.0, 6.96, 8.31], [-0.0, 10.75, 8.59], [2.59, 7.41, 8.34], [-2.6, 5.34, 10.0], [2.59, 8.98, 10.39], [-0.0, 11.0, 12.02], [0.0, 7.33, 12.02], [2.59, 11.0, 12.02], [2.59, 9.17, 13.85], [-2.59, 5.5, 13.85], [0.0, 7.33, 15.68], [0.0, 11.0, 15.68], [2.59, 7.33, 15.68], [-2.59, 5.5, 17.52], [2.59, 9.17, 17.52], [0.0, 11.0, 19.35], [0.0, 7.33, 19.35], [2.59, 11.0, 19.35], [2.59, 9.17, 21.18], [-2.59, 5.5, 21.18], [-0.01, 7.28, 22.87], [-0.02, 11.04, 23.08], [2.59, 7.33, 23.13], [-2.66, 5.44, 24.86], [2.46, 9.24, 24.85], [-0.42, 10.18, 26.81], [0.32, 7.25, 26.19], [2.05, 11.26, 27.15], [-1.87, 6.06, 27.93], [0.39, 11.3, 46.81], [-0.86, 6.2, 46.66], [0.59, 7.82, 46.76], [-0.13, 0.25, 46.62], [-0.87, 9.58, 46.46], [-0.85, 2.23, 46.41], [-1.75, 4.2, 46.59], [-2.38, 11.2, 46.24], [-0.9, 12.93, 46.25], [-2.2, 7.73, 46.2], [1.74, 11.21, 45.08], [0.53, 2.44, 44.81], [0.07, 5.8, 44.77], [2.96, 9.28, 44.8], [1.36, 7.73, 44.67], [-3.82, 7.7, 44.74], [2.94, 6.2, 44.51], [0.11, 9.66, 44.51], [0.53, 12.99, 44.53], [1.73, 4.28, 44.4], [-2.27, 7.67, 43.08], [-0.94, 2.45, 42.98], [-2.43, 4.21, 43.01], [-1.94, 11.23, 42.81], [-0.89, 13.21, 42.74], [-0.92, 5.9, 42.74], [0.12, 0.54, 42.69], [0.61, 7.57, 42.51], [-0.88, 9.34, 42.5], [0.42, 4.1, 42.41], [-3.51, 7.51, 41.11], [2.84, 6.1, 41.01], [3.32, 9.46, 40.99], [0.43, 12.92, 40.95], [2.04, 11.39, 40.85], [1.98, 4.06, 40.85], [0.43, 9.86, 40.75], [-1.88, 6.0, 40.71], [-2.35, 9.35, 40.69], [1.69, 7.94, 40.59], [0.42, 4.02, 39.23], [4.32, 6.1, 39.16], [-4.56, 7.88, 39.13], [0.13, 7.58, 38.99], [-0.91, 2.23, 38.9], [-0.91, 9.56, 38.9], [-1.95, 11.55, 38.82], [-2.44, 3.91, 38.68], [-0.95, 5.69, 38.64], [2.95, 7.78, 38.58], [1.68, 3.85, 37.21], [0.54, 9.78, 37.12], [0.07, 13.13, 37.09], [-2.24, 9.26, 37.05], [-3.86, 7.74, 36.95], [1.39, 7.74, 36.96], [-2.25, 6.21, 36.85], [0.05, 2.34, 36.81], [0.53, 5.69, 36.8], [1.7, 11.61, 36.69], [2.94, 7.69, 35.33], [-0.94, 9.77, 35.27], [2.74, 4.21, 35.23], [-1.95, 3.91, 35.09], [-0.91, 5.9, 35.01], [-0.91, 13.23, 35.01], [0.13, 7.88, 34.93], [-4.56, 7.58, 34.78], [-0.88, 2.02, 34.75], [0.43, 11.44, 34.68], [1.7, 7.5, 33.36], [-2.34, 6.12, 33.26], [-1.88, 9.45, 33.26], [0.44, 5.57, 33.22], [2.05, 4.06, 33.08], [1.98, 11.4, 33.07], [0.44, 2.55, 33.03], [3.33, 5.99, 32.97], [2.83, 9.36, 32.97], [-3.49, 7.97, 32.89], [0.44, 11.29, 31.5], [-0.86, 6.06, 31.44], [0.61, 7.84, 31.45], [0.12, 0.29, 31.33], [-0.88, 9.56, 31.18], [-0.97, 2.29, 31.16], [-1.99, 4.24, 31.06], [-2.37, 11.22, 30.96], [-0.89, 13.0, 30.93], [-2.23, 7.75, 30.82], [1.62, 11.06, 29.37], [0.56, 2.51, 29.53], [0.11, 5.76, 29.42], [2.87, 9.21, 29.49], [1.34, 7.69, 29.37], [-3.91, 7.83, 29.52], [2.93, 6.19, 29.32], [0.01, 9.54, 29.16], [0.73, 13.12, 29.25], [1.74, 4.32, 29.03]], "relaxed_positions_A": [[-2.6, 9.4, 6.95], [0.0, 14.29, 8.31], [-0.0, 3.42, 8.59], [-2.6, 7.41, 8.34], [2.59, 5.34, 10.0], [-2.59, 8.98, 10.39], [0.0, 3.67, 12.02], [0.0, 0.0, 12.02], [-2.59, 11.0, 12.02], [-2.59, 9.17, 13.85], [2.59, 5.5, 13.85], [0.0, 0.0, 15.68], [0.0, 3.67, 15.68], [-2.59, 7.33, 15.68], [2.59, 5.5, 17.52], [-2.59, 9.17, 17.52], [0.0, 3.67, 19.35], [0.0, 0.0, 19.35], [2.59, 3.67, 19.35], [-2.59, 9.17, 21.18], [2.59, 5.5, 21.18], [5.19, 7.35, 23.12], [-0.1, 3.62, 22.89], [-2.58, 7.36, 23.02], [2.18, 5.3, 24.74], [-2.45, 9.42, 24.59], [-0.86, 2.8, 27.47], [-4.2, 7.91, 26.37], [2.42, 3.91, 26.9], [-0.9, 13.11, 27.25], [2.59, 9.4, 6.95], [0.0, 6.96, 8.31], [-0.0, 10.75, 8.59], [2.59, 7.41, 8.34], [-2.6, 5.34, 10.0], [2.59, 8.98, 10.39], [0.0, 11.0, 12.02], [0.0, 7.33, 12.02], [2.59, 11.0, 12.02], [2.59, 9.17, 13.85], [-2.59, 5.5, 13.85], [0.0, 7.33, 15.68], [0.0, 11.0, 15.68], [2.59, 7.33, 15.68], [-2.59, 5.5, 17.52], [2.59, 9.17, 17.52], [0.0, 11.0, 19.35], [0.0, 7.33, 19.35], [2.59, 11.0, 19.35], [2.59, 9.17, 21.18], [-2.59, 5.5, 21.18], [-0.0, 7.31, 22.91], [0.01, 11.04, 22.98], [2.6, 7.34, 23.09], [-2.65, 5.45, 24.84], [2.5, 9.22, 24.9], [-0.37, 10.19, 26.79], [0.3, 7.24, 26.2], [2.06, 11.24, 27.09], [-1.91, 6.03, 27.91], [0.4, 11.29, 46.94], [-0.85, 6.19, 46.78], [0.6, 7.81, 46.88], [-0.12, 0.24, 46.75], [-0.86, 9.57, 46.58], [-0.84, 2.21, 46.54], [-1.74, 4.19, 46.71], [-2.37, 11.19, 46.37], [-0.89, 12.92, 46.38], [-2.19, 7.71, 46.32], [1.75, 11.2, 45.21], [0.54, 2.43, 44.94], [0.08, 5.79, 44.89], [2.97, 9.27, 44.93], [1.37, 7.72, 44.8], [-3.81, 7.69, 44.87], [2.95, 6.18, 44.64], [0.12, 9.65, 44.63], [0.54, 12.98, 44.66], [1.74, 4.26, 44.53], [-2.26, 7.66, 43.21], [-0.93, 2.44, 43.11], [-2.42, 4.2, 43.13], [-1.93, 11.22, 42.94], [-0.88, 13.2, 42.87], [-0.91, 5.89, 42.86], [0.13, 0.53, 42.82], [0.62, 7.56, 42.64], [-0.87, 9.32, 42.62], [0.43, 4.09, 42.54], [-3.5, 7.5, 41.24], [2.85, 6.09, 41.13], [3.33, 9.44, 41.12], [0.44, 12.9, 41.07], [2.05, 11.38, 40.98], [1.99, 4.05, 40.97], [0.44, 9.85, 40.88], [-1.87, 5.98, 40.84], [-2.34, 9.33, 40.81], [1.7, 7.93, 40.71], [0.43, 4.0, 39.35], [4.32, 6.09, 39.28], [-4.55, 7.87, 39.25], [0.14, 7.57, 39.11], [-0.9, 2.22, 39.03], [-0.9, 9.55, 39.03], [-1.94, 11.53, 38.94], [-2.43, 3.9, 38.8], [-0.94, 5.68, 38.77], [2.96, 7.76, 38.7], [1.69, 3.84, 37.34], [0.55, 9.77, 37.24], [0.08, 13.12, 37.22], [-2.23, 9.25, 37.18], [-3.85, 7.72, 37.08], [1.4, 7.72, 37.08], [-2.24, 6.2, 36.98], [0.06, 2.33, 36.94], [0.54, 5.68, 36.92], [1.7, 11.6, 36.82], [2.95, 7.67, 35.46], [-0.93, 9.76, 35.39], [2.75, 4.2, 35.36], [-1.94, 3.9, 35.21], [-0.9, 5.88, 35.13], [-0.9, 13.22, 35.13], [0.14, 7.87, 35.05], [-4.55, 7.57, 34.91], [-0.87, 2.01, 34.87], [0.44, 11.43, 34.81], [1.7, 7.5, 33.45], [-2.32, 6.09, 33.32], [-1.85, 9.42, 33.33], [0.45, 5.56, 33.28], [2.07, 4.04, 33.16], [1.97, 11.39, 33.15], [0.44, 2.53, 33.09], [3.36, 6.0, 33.03], [2.83, 9.36, 33.03], [-3.49, 7.94, 32.96], [0.44, 11.3, 31.51], [-0.84, 6.02, 31.48], [0.66, 7.82, 31.45], [0.15, 0.27, 31.34], [-0.88, 9.54, 31.23], [-0.97, 2.27, 31.2], [-2.02, 4.22, 31.06], [-2.4, 11.21, 30.99], [-0.91, 13.0, 30.94], [-2.21, 7.71, 30.87], [1.62, 11.06, 29.38], [0.55, 2.49, 29.53], [0.08, 5.71, 29.37], [2.89, 9.18, 29.46], [1.31, 7.67, 29.34], [-3.87, 7.82, 29.52], [2.93, 6.16, 29.27], [-0.02, 9.54, 29.14], [0.7, 13.11, 29.2], [1.74, 4.28, 28.98]], "largest_force_eV_per_A": 0.036}, "notes_on_the_results": {"warnings": ["K₃AuO's bare levels, and so the dipole, are those of its partly filled plane, and may be far from a real surface's. So may the line-up, where the crystals hardly bond.", "In the slab of Gd₂O₃, the elements' potentials have shifted from the bulk's by amounts that differ by 0.28 eV, and their mean places its edges.", "The joined cell has rearranged, moving an atom of K in K₃AuO by 2.1 Å, and another search could end elsewhere.", "The crystals have begun to react or mix, and the values include that. These atoms have lost at least half of their shortest bonds to their own crystal, and are bonded to the other: 1 K of K₃AuO (from O to O)."]}, "run_times": ["structure search with the learned potential PET-MAD and D3 (160 atoms): 516 s on 16 vCPUs (AMD EPYC).", "r²SCAN+rVV10 potentials and edges of a bulk crystal in our DFT code (5 atoms): 5 s on 16 vCPUs (AMD EPYC).", "HSE06 band edges of a bulk crystal in our DFT code (5 atoms): 5 s on 16 vCPUs (AMD EPYC).", "r²SCAN+rVV10 potentials and edges of a bulk crystal in our DFT code (40 atoms): 15 s on 16 vCPUs (AMD EPYC).", "HSE06 band edges of a bulk crystal in our DFT code (40 atoms): 206 s on 60 vCPUs (AMD EPYC).", "r²SCAN+rVV10 relaxation of a slab in our DFT code, 5 runs (100 to 160 atoms): 306 to 4,125 s each on 16 vCPUs (Intel Xeon).", "r²SCAN+rVV10 single point of a slab in our DFT code, 4 runs (100 to 160 atoms): 181 to 7,500 s each on 16 vCPUs (AMD EPYC, Intel Xeon).", "r²SCAN+rVV10 relaxation of a slab in our DFT code (60 atoms): 76 s on 16 vCPUs (Intel Xeon).", "r²SCAN+rVV10 single point of a slab in our DFT code (60 atoms): 142 s on 16 vCPUs (Intel Xeon)."]}